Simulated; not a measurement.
{"material": "amorphous Al₄₈Si₄₂Sr₁₀ oxynitride with 12% N", "family": "silicate, aluminate and oxynitride glasses", "design": {"Al": 48, "Mg": 0, "Sr": 10, "La": 0, "Y": 0, "Sc": 0, "Ta": 0, "Ti": 0, "nitrogen": 12}, "nominal_atomic_percent": {"Al": 18.71, "Si": 16.37, "Sr": 3.9, "O": 53.71, "N": 7.32}, "method": "One small cell of this glass, which a learned potential quenched from the melt. r²SCAN in the DFT code relaxed the atoms without spin, in a cell whose volume the potential had set, and HSE06 was run on the result. A gap lies between a cell's highest filled and lowest empty levels at Γ, so tail and defect states count. The formation energy is from the elements' crystals and O₂ and N₂ molecules, with no correction. The quench is many orders of magnitude faster than any real melt's, and the glass has no hydrogen or pores, so a deposited film may be denser or lighter. This composition may crystallise, unmix or lose nitrogen when it is really melted.", "check_against_measurements": "None of these values has been checked against measurements.", "atoms_in_the_cell": {"Al": 14, "N": 6, "O": 42, "Si": 13, "Sr": 4}, "shows_crystalline_order": false, "formation_energy_ev_per_atom": -2.84, "r2scan_gap_ev": 4.109, "hse06_gap_ev": 5.017, "relaxation": {"converged": true, "steps": 7, "energy_change_ev": -0.096, "largest_force_left_ev_per_angstrom": 0.043}, "structure_from_the_learned_potential": {"cubic_cell_side_angstrom": 10.16, "positions_angstrom": {"Al": [[0.368, 0.488, 3.411], [2.371, 2.283, 8.872], [0.632, 1.688, 6.326], [3.294, 0.518, 3.298], [6.025, 0.333, 5.33], [0.808, 0.334, 0.838], [5.761, 8.323, 7.518], [3.757, 5.013, 8.66], [0.345, 7.28, 4.136], [4.507, 0.486, 9.798], [4.473, 6.282, 0.933], [2.748, 2.516, 1.792], [8.636, 8.559, 1.913], [2.204, 4.24, 6.115]], "N": [[2.747, 6.541, 0.2], [5.135, 2.05, 5.656], [0.78, 1.505, 9.554], [1.785, 0.982, 2.304], [2.294, 4.29, 1.905], [3.341, 4.254, 4.623]], "O": [[3.576, 9.179, 9.959], [2.582, 5.635, 7.234], [1.027, 8.83, 0.32], [10.13, 1.602, 4.681], [4.013, 2.172, 3.084], [6.986, 8.777, 2.443], [8.805, 3.322, 9.587], [9.459, 2.275, 7.297], [1.879, 7.924, 8.304], [3.877, 1.384, 8.18], [9.989, 7.064, 5.856], [0.823, 9.064, 4.262], [6.55, 0.771, 3.688], [5.995, 3.824, 3.662], [7.746, 5.539, 10.017], [0.231, 5.301, 0.248], [2.852, 0.343, 4.956], [5.82, 0.69, 0.965], [6.262, 2.25, 8.248], [9.131, 7.361, 3.084], [4.492, 9.535, 2.842], [7.129, 7.502, 8.264], [0.941, 10.106, 6.699], [4.831, 4.88, 10.058], [2.311, 4.089, 9.347], [5.777, 8.802, 5.824], [1.952, 2.682, 7.008], [1.727, 6.333, 3.666], [5.851, 7.262, 0.519], [8.072, 5.225, 5.605], [9.544, 10.12, 2.001], [3.472, 1.922, 0.285], [7.371, 0.611, 6.51], [4.382, 3.913, 7.471], [2.605, 8.034, 5.868], [0.484, 4.513, 5.773], [4.396, 7.232, 7.768], [9.445, 5.556, 7.968], [8.34, 0.746, 9.019], [8.448, 8.016, 0.247], [4.254, 6.034, 2.675], [5.862, 9.87, 8.528]], "Si": [[4.667, 3.148, 4.327], [9.482, 1.979, 8.886], [2.873, 7.229, 7.222], [7.21, 7.112, 9.856], [2.361, 8.148, 9.889], [7.014, 0.802, 8.069], [2.878, 5.265, 3.262], [9.494, 5.544, 6.28], [5.981, 10.04, 2.409], [4.853, 2.401, 7.295], [1.836, 5.08, 0.468], [9.143, 4.924, 9.444], [1.837, 9.424, 5.541]], "Sr": [[6.277, 3.28, 0.896], [6.631, 6.727, 4.06], [9.623, 8.51, 8.153], [7.934, 2.837, 5.093]]}}, "structure_relaxed_by_dft": {"cubic_cell_side_angstrom": 10.16, "positions_angstrom": {"Al": [[0.368, 0.493, 3.41], [2.363, 2.266, 8.876], [0.635, 1.703, 6.296], [3.294, 0.499, 3.28], [6.038, 0.338, 5.325], [0.812, 0.299, 0.843], [5.774, 8.357, 7.506], [3.728, 4.998, 8.693], [0.367, 7.284, 4.131], [4.5, 0.477, 9.813], [4.485, 6.273, 0.922], [2.717, 2.514, 1.8], [8.635, 8.543, 1.923], [2.229, 4.243, 6.124]], "N": [[2.768, 6.522, 0.18], [5.141, 2.05, 5.656], [0.779, 1.452, 9.543], [1.784, 0.966, 2.297], [2.288, 4.293, 1.91], [3.354, 4.247, 4.618]], "O": [[3.546, 9.193, 9.999], [2.598, 5.659, 7.25], [1.007, 8.781, 0.354], [10.115, 1.613, 4.663], [4.03, 2.165, 3.061], [6.97, 8.726, 2.458], [8.865, 3.343, 9.582], [9.47, 2.283, 7.289], [1.891, 7.96, 8.303], [3.859, 1.368, 8.179], [10.007, 7.066, 5.855], [0.854, 9.067, 4.239], [6.544, 0.749, 3.675], [6.008, 3.798, 3.661], [7.761, 5.576, 9.984], [0.228, 5.348, 0.247], [2.859, 0.372, 4.947], [5.8, 0.653, 0.989], [6.239, 2.266, 8.221], [9.145, 7.351, 3.09], [4.478, 9.498, 2.852], [7.151, 7.541, 8.24], [0.947, 10.117, 6.672], [4.822, 4.855, 10.071], [2.276, 4.072, 9.356], [5.788, 8.809, 5.809], [1.959, 2.677, 7.007], [1.753, 6.339, 3.672], [5.84, 7.266, 0.474], [8.1, 5.227, 5.599], [9.538, 10.112, 2.01], [3.492, 1.946, 0.296], [7.384, 0.604, 6.519], [4.344, 3.91, 7.478], [2.625, 8.057, 5.868], [0.511, 4.515, 5.76], [4.406, 7.289, 7.76], [9.466, 5.537, 7.947], [8.319, 0.789, 9.033], [8.428, 8.061, 0.237], [4.272, 6.009, 2.663], [5.858, 9.892, 8.526]], "Si": [[4.671, 3.135, 4.326], [9.492, 1.987, 8.877], [2.887, 7.253, 7.229], [7.214, 7.138, 9.832], [2.35, 8.133, 9.897], [7.005, 0.831, 8.069], [2.89, 5.263, 3.264], [9.527, 5.544, 6.265], [5.963, 9.987, 2.422], [4.826, 2.402, 7.295], [1.822, 5.08, 0.471], [9.153, 4.947, 9.43], [1.857, 9.438, 5.523]], "Sr": [[6.073, 3.187, 1.052], [6.619, 6.69, 4.096], [9.637, 8.546, 8.129], [7.923, 2.862, 5.137]]}}, "run_times": ["a learned potential's quench at 7 K/ps in LAMMPS, 4 melts to a run, 4 runs (400 to 401 atoms): 3,538 to 3,648 s each on 4 vCPUs (AMD EPYC).", "a learned potential's quench of 6 small cells in LAMMPS (82 atoms): 167 s on 4 vCPUs (Intel Xeon).", "r²SCAN relaxation, 6 runs (77 to 82 atoms): 30 to 88 s each on 16 vCPUs (AMD EPYC, Intel Xeon).", "r²SCAN single point, 6 runs (77 to 82 atoms): 5 to 8 s each on 16 vCPUs (AMD EPYC).", "HSE06 single point, 6 runs (77 to 82 atoms): 14 to 32 s each on 16 vCPUs (AMD EPYC, Intel Xeon)."]}